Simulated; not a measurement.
{"formula": "La2Si2O7", "space_group": "P1", "property": "elastic stiffness", "method": {"name": "r²SCAN, from the stresses under strains of about 1% with the atoms relaxed, at 0 K", "program": "dft", "known_error": "In our tests of r²SCAN on semiconductors and insulators without moments, the bulk modulus was typically 6% from the measured one (167 crystals), and the shear modulus 4%, mostly too high (57)."}, "notes": ["The constants are the independent ones, in Voigt's notation, with x along a and y in the plane of a and b.", "The first three moduli are a polycrystal's, as Hill's means of Reuss's and Voigt's bounds, and they give the sound speeds and the Debye temperature. The hydrostatic bulk modulus is a single crystal's, in the limit of zero pressure. The minimum conductivity is Cahill's estimate of what vibrations alone would carry in the same solid fully disordered, at high temperature, and isn't the crystal's.", "An elastically stable crystal can still have unstable vibrations.", "The remaining notes are on the crystal's structure and ground state.", "The gap in r²SCAN is typically 20 to 30% too narrow, by our tests."], "caution": "The crystal's structure or ground state is in some doubt; see the notes after the results.", "structure": {"cell": {"a": 6.768, "b": 6.952, "c": 6.988, "alpha": 63.68, "beta": 88.03, "gamma": 88.82}, "sites": [["La", "1a", 0, 0, 0], ["La", "1a", 0.0624, 0.5271, 0.481], ["La", "1a", 0.3081, 0.003, 0.4921], ["La", "1a", 0.5745, 0.4412, 0.8538], ["Si", "1a", 0.1111, 0.4818, 0.9661], ["Si", "1a", 0.4614, 0.8725, 0.0539], ["Si", "1a", 0.5766, 0.4371, 0.3561], ["Si", "1a", 0.8082, 0.0183, 0.497], ["O", "1a", 0.0267, 0.6077, 0.0987], ["O", "1a", 0.2397, 0.6227, 0.7421], ["O", "1a", 0.2565, 0.2794, 0.0967], ["O", "1a", 0.3138, 0.9631, 0.857], ["O", "1a", 0.3205, 0.8202, 0.2652], ["O", "1a", 0.3667, 0.3552, 0.4779], ["O", "1a", 0.5556, 0.6257, 0.107], ["O", "1a", 0.6385, 0.0407, 0.01], ["O", "1a", 0.6437, 0.8488, 0.6441], ["O", "1a", 0.6755, 0.2317, 0.3233], ["O", "1a", 0.7085, 0.5079, 0.4982], ["O", "1a", 0.9316, 0.3906, 0.874], ["O", "1a", 0.9541, 0.9165, 0.3747], ["O", "1a", 0.9636, 0.1155, 0.6073]], "relaxed_in": "r²SCAN", "starting_structure": "a guess, made by putting other elements into another crystal's structure, and relaxing or resizing it with learned potentials"}, "values": {"bulk_modulus_GPa": 127, "shear_modulus_GPa": 55.0, "young_modulus_GPa": 144, "poisson_ratio": 0.31, "elastically_stable": true, "elastic_constants_GPa": {"C11": 258, "C12": 81.8, "C13": 78.1, "C22": 200, "C23": 90.7, "C33": 199, "C44": 56.7, "C55": 44.0, "C66": 49.9, "C14": -2.8, "C15": -0.5, "C16": -7.3, "C24": -20.1, "C25": 0.8, "C26": -10.7, "C34": 8.4, "C35": -2.1, "C36": -7.2, "C45": -2.8, "C46": -0.2, "C56": -3.9}, "density_g_per_cm3": 5.03, "hydrostatic_bulk_modulus_GPa": 126, "bulk_modulus_bounds_GPa": [126, 129], "shear_modulus_bounds_GPa": [52.9, 57.2], "universal_anisotropy_index": 0.43, "bulk_over_shear_modulus": 2.31, "young_moduli_along_x_y_z_GPa": [213, 139, 145], "linear_compressibilities_along_x_y_z_per_TPa": [2.12, 3.0, 2.85], "longitudinal_sound_speed_km_per_s": 6.31, "transverse_sound_speed_km_per_s": 3.31, "mean_sound_speed_km_per_s": 3.7, "debye_temperature_K": 464, "minimum_lattice_thermal_conductivity_W_per_m_K": 1.3}, "measured": ["Measured on La2Si2O7 (monoclinic, P21/c): density 4.85 g/cm³."], "ground_state": {"method": "r²SCAN", "program": "dft", "energy_above_hull_meV_per_atom": 18, "magnetic_order": "none"}, "notes_on_the_results": {"notes": ["The remaining notes are on the crystal's structure and ground state.", "The crystal lies 18 meV per atom above another structure of this formula, in space group P4_1."]}, "run_times": {"this_property": ["r²SCAN relaxation in a fixed cell for the elastic constants, 13 runs (22 atoms, 72 k-points): from 21 s (3 steps) to 37 s (6 steps) on 16 vCPUs (AMD EPYC), summing to 7.1 min."]}}